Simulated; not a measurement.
{"material": "F-43m AlSb(111)B on P6₃mc MgTe(10-10)", "family": "junctions of semiconductors and insulators", "design": {"substrate": "MgTe", "film": "AlSb", "fit": 1}, "method": "One abrupt interface between two stoichiometric slabs in vacuum, at 0 K, with the film strained to the substrate. Indices are on the axes of each space group's standard setting. Each crystal was relaxed beforehand in r²SCAN+rVV10 in VASP. The learned potential PET-MAD ranked its faces and endings, and with D3 chose the arrangement, and but for magnetic metals and some other magnets set the film's thinning and inner displacements and each slab's far face, which DFT holds as they are. r²SCAN+rVV10 in our DFT code (PAW, 480 eV, dipole correction) relaxed up to 6 Å on each side of the interface, and the same atoms of each slab alone, for up to three pairs of endings. The values are those of the pair with the highest work of separation less the cost of its two cuts, which is the potential's less what the bare slabs gain in DFT. Band edges are those of the unstrained bulk crystals in HSE06, plus any spin–orbit shift from r²SCAN in VASP, lined up by the atoms' potentials in each slab's middle, and followed to the interface along any field there.", "check_against_measurements": {"summary": "The valence offsets were compared with published measurements on 103 pairs, whatever face was measured, and the conduction offsets on 40, many of them derived from measured gaps. They were 0.91 and 0.93 eV off (root mean square). Half of the valence offsets were within 0.38 eV, but 19 missed by over 1 eV, and the worst by 3.9 eV. Sorted afterwards, those with a face that is said to be made neutral by a partly filled plane, or with a warning of a field, did no better than predicting no change, and those with a gap of over 6 eV were about 1.2 eV off. The work and the dipole are unchecked. About a fifth of the library was added after this comparison: most of its magnets, ordered alloys and semimetals, every crystal of over 24 atoms, and those with Pr, Nd or a noble gas.", "properties": {"valence offset": {"bar": "missed, with a mean error in a change of 0.92 eV, against a bar of 0.35 and 1.76 for predicting no change", "least_change_taken_as_resolved": "0.95 eV"}, "conduction offset": {"bar": "missed, with a mean error in a change of 0.70 eV, against a bar of 0.35 and 1.42 for predicting no change", "least_change_taken_as_resolved": "0.95 eV"}}}, "known_limit": "Our DFT code often warns that a k-mesh, which is shifted off Γ, lacks the crystal's symmetry. For 107 bulk crystals with that warning, the HSE06 gaps were within 0.1 eV of VASP's. Its effect on the slabs is untested.", "warnings": ["Nothing tests how far the two crystals would react in time, or whether this interface could be grown. Other faces, endings or oxygen contents can give very different values."], "caution": "Some of these results are doubtful; see the notes after them.", "substrate": {"formula": "MgTe", "space_group": "P6_3mc", "lattice_lengths_A": [4.554, 4.554, 7.436], "face": "(10-10)", "cells_in_the_ending": 1, "outer_planes_before_relaxing": "MgTe, MgTe at 1.3 Å", "on_the_relaxed_bare_face": "each element's outermost atom lies at a depth of 0.0 Å for Te and 0.9 Å for Mg", "hse06_gap_eV": 3.11, "r2scan_rvv10_gap_without_spin_orbit_coupling_eV": 3.15, "spin_orbit_coupling_included": true, "bare_ionisation_energy_eV": 6.28, "bare_electron_affinity_eV": 3.16}, "film": {"formula": "AlSb", "space_group": "F-43m", "lattice_lengths_A": [6.165, 6.165, 6.165], "face": "(111)B", "cells_in_the_ending": 4, "outer_planes_before_relaxing": "Al, Sb₄ at 2.7 Å", "on_the_relaxed_bare_face": "each element's outermost atom lies at a depth of 0.0 Å for Al and 0.8 Å for Sb", "note": "The lattice lengths are the unstrained crystal's, and the bare levels the strained film's.", "hse06_gap_eV": 1.55, "r2scan_rvv10_gap_without_spin_orbit_coupling_eV": 1.45, "spin_orbit_coupling_included": true, "bare_ionisation_energy_eV": 4.9, "bare_electron_affinity_eV": 3.34}, "fit": "4 cells of AlSb(111)B on 2 of MgTe(10-10), with [1-10] along [1-21-3], in 67.7 Å² and 96 atoms; the film is strained by +4.5% and −1.5% in the plane and −0.7% along its normal", "values": {"valence_offset_eV": 1.44, "conduction_offset_eV": -0.11, "work_of_separation_J_per_m2": 0.76, "shortest_distance_across_A": 2.68, "interface_dipole_eV": 0.07, "alignment": "between types I and II, as the two conduction edges are nearly level"}, "standard_errors": {}, "definitions": {"valence_offset_eV": "The film's valence edge less the substrate's.", "conduction_offset_eV": "The film's conduction edge less the substrate's.", "work_of_separation_J_per_m2": "The energy to part the interface into two relaxed slabs, with the film still strained.", "shortest_distance_across_A": "The shortest distance between an atom of the substrate and one of the film.", "interface_dipole_eV": "How far joining raises the film's levels against the substrate's, from where a common vacuum level puts them."}, "search": ["the learned potential PET-MAD, with D3's dispersion, relaxed 32 placings of 2 pairs of endings, and has a work of separation of 0.73 J/m² for this one", "MgTe ends, before relaxing and in one cell of its face, in MgTe, MgTe at 1.3 Å", "AlSb(111)B is made neutral by a partly filled outer plane, and ends, before relaxing and in 4 cells of its face, in Al, Sb₄ at 2.7 Å"], "other_endings": ["in the same DFT with AlSb ending in Sb₃, Al₄ at 0.9 Å, which ranks 0.43 J/m² behind: valence offset +0.86 eV, conduction offset −0.70 eV, dipole +0.16 eV and work of separation 0.50 J/m², with a bare ionisation energy of 5.58 eV for AlSb and Sb–Mg nearest across (its joined cell's furthest atom, of Al, moved 1.14 Å; less sure, for a field in a slab and states deep in a bare slab's gap)"], "bonding": "shortest distance across 2.68 Å (Al–Te, the film's atom first); contacts within 1.17 times their covalent radii and 0.7 Å of both atoms' shortest: Al–Te 4.4 per nm² at 2.68–2.84 Å, Sb–Mg 4.4 per nm² at 2.77–2.80 Å, Al–Mg 1.5 per nm² at 2.94 Å", "structure": {"cell_A": [[4.554, 7.436, 0.0], [-4.554, 7.436, 0.0], [0.0, 0.0, 56.0]], "symbols": "Mg Te Mg Te Mg Te Mg Te Mg Te Mg Te Mg Te Mg Te Mg Te Mg Te Mg Te Mg Te Mg Te Mg Te Mg Te Mg Te Mg Te Mg Te Mg Te Mg Te Al Al Al Sb Sb Sb Sb Al Al Al Al Sb Sb Sb Sb Al Al Al Al Sb Sb Sb Sb Al Al Al Al Sb Sb Sb Sb Al Al Al Al Sb Sb Sb Sb Al Al Al Al Sb Sb Sb Sb Al Al Al Al Sb Sb Sb Sb Al", "substrate_atoms": 40, "positions_from_the_learned_potential_A": [[0.0, 6.94, 8.03], [-0.0, 11.86, 7.17], [2.28, 3.75, 8.59], [-2.27, 8.32, 8.72], [-2.28, 7.42, 11.39], [2.28, 4.64, 11.29], [0.0, 3.74, 12.64], [0.0, 0.95, 12.64], [-0.0, 7.46, 15.27], [-0.0, 12.1, 15.27], [2.28, 3.74, 16.58], [-2.28, 8.38, 16.58], [-2.28, 7.46, 19.21], [2.28, 4.66, 19.21], [-0.0, 3.46, 20.39], [0.0, 0.77, 20.67], [0.0, 6.88, 22.3], [0.0, 11.55, 23.4], [-2.19, 10.4, 24.68], [-2.09, 7.68, 23.97], [0.0, 14.38, 8.03], [-0.0, 4.42, 7.17], [-2.28, 3.75, 8.59], [2.28, 8.32, 8.72], [2.28, 7.42, 11.39], [-2.28, 4.64, 11.29], [0.0, 11.17, 12.64], [0.0, 8.38, 12.64], [-0.0, 0.02, 15.27], [-0.0, 4.66, 15.27], [-2.28, 3.74, 16.58], [2.28, 8.38, 16.58], [2.28, 7.46, 19.21], [-2.28, 4.66, 19.21], [-0.0, 11.32, 20.62], [0.0, 8.54, 20.21], [0.0, 13.95, 24.76], [0.0, 4.25, 23.54], [2.2, 10.4, 24.68], [2.09, 7.68, 23.97], [-0.15, 1.87, 48.78], [2.3, 5.86, 48.77], [0.18, 9.32, 48.79], [-2.26, 10.6, 48.7], [0.22, 14.16, 48.83], [2.3, 10.92, 48.81], [-0.17, 6.73, 48.83], [-2.25, 10.56, 45.99], [0.02, 14.28, 46.14], [2.31, 10.56, 46.14], [0.03, 6.84, 46.14], [0.04, 11.76, 45.21], [-2.25, 8.01, 45.21], [0.02, 4.32, 45.21], [2.3, 8.04, 45.22], [0.02, 11.7, 42.55], [-2.26, 7.98, 42.55], [0.02, 4.26, 42.55], [2.3, 7.98, 42.55], [-2.26, 5.46, 41.69], [0.02, 9.18, 41.69], [2.3, 5.46, 41.69], [0.02, 1.74, 41.69], [-2.26, 5.5, 39.01], [0.02, 9.22, 39.01], [2.3, 5.5, 39.01], [0.02, 1.78, 39.01], [0.02, 6.7, 38.15], [2.3, 10.41, 38.15], [0.02, 14.13, 38.15], [-2.26, 10.41, 38.15], [0.02, 6.74, 35.48], [2.3, 10.46, 35.48], [0.02, 14.17, 35.48], [-2.26, 10.46, 35.48], [2.3, 7.94, 34.62], [0.02, 4.22, 34.62], [-2.26, 7.94, 34.62], [0.02, 11.65, 34.62], [2.3, 7.98, 31.95], [0.02, 4.26, 31.95], [-2.26, 7.98, 31.95], [0.02, 11.7, 31.95], [0.02, 1.74, 31.06], [2.3, 5.44, 31.12], [0.02, 9.17, 31.06], [-2.26, 5.44, 31.12], [0.01, 1.71, 28.38], [2.37, 5.36, 28.46], [0.01, 9.2, 28.37], [-2.35, 5.36, 28.46], [-2.28, 10.34, 27.47], [0.01, 14.05, 27.54], [2.3, 10.34, 27.47], [0.01, 6.55, 27.81], [0.0, 6.56, 25.22]], "relaxed_positions_A": [[0.0, 6.94, 8.03], [-0.0, 11.86, 7.17], [2.28, 3.75, 8.59], [-2.27, 8.32, 8.72], [-2.28, 7.42, 11.39], [2.28, 4.64, 11.29], [0.0, 3.74, 12.64], [0.0, 0.95, 12.64], [0.0, 7.46, 15.27], [0.0, 12.1, 15.27], [2.28, 3.74, 16.58], [-2.28, 8.38, 16.58], [-2.28, 7.46, 19.21], [2.28, 4.66, 19.21], [-0.0, 3.46, 20.38], [0.0, 0.76, 20.66], [0.0, 6.87, 22.27], [0.0, 11.53, 23.4], [-2.19, 10.39, 24.68], [-2.09, 7.66, 23.95], [0.0, 14.38, 8.03], [-0.0, 4.42, 7.17], [-2.28, 3.75, 8.59], [2.28, 8.32, 8.72], [2.28, 7.42, 11.39], [-2.28, 4.64, 11.29], [0.0, 11.17, 12.64], [0.0, 8.38, 12.64], [0.0, 0.02, 15.27], [0.0, 4.66, 15.27], [-2.28, 3.74, 16.58], [2.28, 8.38, 16.58], [2.28, 7.46, 19.21], [-2.28, 4.66, 19.21], [0.0, 11.33, 20.63], [0.0, 8.55, 20.19], [0.0, 13.93, 24.76], [0.0, 4.23, 23.56], [2.2, 10.39, 24.68], [2.1, 7.66, 23.95], [-0.16, 1.88, 48.79], [2.29, 5.87, 48.78], [0.18, 9.33, 48.8], [-2.26, 10.61, 48.71], [0.21, 14.17, 48.84], [2.29, 10.93, 48.82], [-0.18, 6.74, 48.84], [-2.26, 10.57, 46.0], [0.01, 14.29, 46.15], [2.3, 10.57, 46.15], [0.03, 6.85, 46.14], [0.03, 11.77, 45.21], [-2.26, 8.02, 45.22], [0.01, 4.33, 45.21], [2.3, 8.05, 45.23], [0.01, 11.7, 42.56], [-2.26, 7.99, 42.56], [0.01, 4.27, 42.56], [2.29, 7.99, 42.56], [-2.26, 5.47, 41.69], [0.01, 9.18, 41.69], [2.29, 5.47, 41.69], [0.01, 1.75, 41.69], [-2.26, 5.51, 39.02], [0.01, 9.23, 39.02], [2.29, 5.51, 39.02], [0.01, 1.79, 39.02], [0.01, 6.71, 38.16], [2.29, 10.42, 38.16], [0.01, 14.14, 38.16], [-2.26, 10.42, 38.16], [0.01, 6.75, 35.49], [2.29, 10.47, 35.49], [0.01, 14.18, 35.49], [-2.26, 10.47, 35.49], [2.29, 7.94, 34.62], [0.01, 4.23, 34.62], [-2.26, 7.94, 34.62], [0.01, 11.66, 34.62], [2.29, 7.99, 31.95], [0.01, 4.27, 31.95], [-2.26, 7.99, 31.95], [0.01, 11.7, 31.95], [0.01, 1.74, 31.08], [2.3, 5.45, 31.12], [0.01, 9.17, 31.07], [-2.27, 5.45, 31.12], [0.01, 1.7, 28.39], [2.37, 5.36, 28.46], [0.01, 9.18, 28.38], [-2.35, 5.36, 28.46], [-2.28, 10.33, 27.48], [0.01, 14.04, 27.53], [2.29, 10.33, 27.48], [0.01, 6.54, 27.78], [0.0, 6.55, 25.2]], "largest_force_eV_per_A": 0.024}, "notes_on_the_results": {"warnings": ["Alone, the slab of AlSb has states deep in its gap, as a face that isn't fully reconstructed does. Its bare levels, the dipole and the work may therefore be far from a real surface's, and so may the line-up where the crystals hardly bond.", "The joined cell has rearranged, moving an atom of Mg in MgTe by 1.9 Å, and another search could end elsewhere.", "Alone, the slab of AlSb has rearranged, moving an atom of Al by 3.1 Å. Its bare levels are that slab's, and the work is measured against it."]}, "run_times": ["structure search with the learned potential PET-MAD and D3 (96 atoms): 198 s on 16 vCPUs (AMD EPYC).", "r²SCAN+rVV10 potentials and edges of a bulk crystal in our DFT code, 2 runs (2 to 4 atoms): 8 to 13 s each on 16 vCPUs (AMD EPYC).", "HSE06 band edges of a bulk crystal in our DFT code, 2 runs (2 to 4 atoms): 11 to 15 s each on 16 vCPUs (AMD EPYC).", "r²SCAN+rVV10 relaxation of a slab in our DFT code, 5 runs (40 to 96 atoms): 23 to 120 s each on 16 vCPUs (AMD EPYC, Intel Xeon).", "r²SCAN+rVV10 single point of a slab in our DFT code, 5 runs (40 to 96 atoms): 25 to 128 s each on 16 vCPUs (AMD EPYC, Intel Xeon)."]}